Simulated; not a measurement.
{"formula": "Li3PmBi2", "space_group": "P-3m1", "property": "Bader charges", "method": {"name": "r²SCAN, with Bader's analysis of the density", "program": "our DFT code", "known_error": "In our tests on ten compounds of lanthanides with 4f in the core, our DFT code's charge on the lanthanide was 0.03 to 0.08 e higher than VASP's, and no other element's differed by more."}, "notes": ["A Bader charge is not an oxidation state: in a salt it's usually smaller, and in an alloy it also counts how the atoms share the space.", "Our own script averages the atoms' charges, and gives any maximum of the density on a bond between two like atoms of a non-metal or metalloid to those atoms.", "Electrons between the atoms, as in an electride, count as an atom's unless the density has a maximum there.", "The values leave out spin–orbit coupling.", "The remaining notes are on the crystal's structure and ground state.", "Pm is calculated as trivalent, with its 4f electrons held in the core, so their moment and levels are left out. Its PAW file is pslibrary's, regenerated with an added f projector that was set by agreement with VASP.", "The ground state's values with spin–orbit coupling are our DFT code's without it, plus the changes that VASP finds in r²SCAN, since our DFT code can't add it with our PAW files that hold 4f electrons in the core."], "caution": "The crystal's structure or ground state is in some doubt; see the notes after the results.", "structure": {"cell": {"a": 4.675, "c": 7.441}, "sites": [["Li", "1a", 0, 0, 0], ["Li", "2d", "1/3", "2/3", 0.1465], ["Pm", "1b", 0, 0, 0.5], ["Bi", "2d", "1/3", "2/3", 0.7522]], "relaxed_in": "r²SCAN", "starting_structure": "a guess, made by putting other elements into another crystal's structure, and relaxing or resizing it with learned potentials"}, "values": {"mean_charges_e": {"Li": 0.86, "Pm": 1.57, "Bi": -2.08}, "mean_basin_volumes_Å3": {"Li": 4.0, "Pm": 22.5, "Bi": 53.2}}, "ground_state": {"method": "r²SCAN", "program": "our DFT code", "energy_above_hull_meV_per_atom": 0, "magnetic_order_without_4f_moments": "none"}, "notes_on_the_results": {"notes": ["The remaining notes are on the crystal's structure and ground state.", "The ground state's bands, in r²SCAN, touch or overlap only slightly, and that functional can close a real gap."]}, "run_times": {"this_property": ["Our DFT code, r²SCAN single point with Bader charges (6 atoms, 756 k-points): 10 s on 4 vCPUs (Intel Xeon)."]}}